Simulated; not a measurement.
{"formula": "Ca3Si4P6", "space_group": "P2_1/m", "property": "effective masses", "method": {"name": "r²SCAN without spin–orbit coupling or phonons, as the bare bands' conductivity masses, averaged over each edge's carriers at 300 K", "program": "The DFT code and BoltzTraP2 26.3.1", "known_error": "In our tests against HSE06 with spin–orbit coupling, r²SCAN's mean masses were 8% off for the electrons of 12 semiconductors and 13% off for the holes of nine, which were mostly too light."}, "notes": ["A carrier's mass is the harmonic mean over directions.", "The distance to the next band is the least at one k-point, among the states within 0.1 eV of the edge.", "Coordinates of k are in the reciprocal axes of the conventional cell."], "structure": {"cell": {"a": 7.275, "b": 7.096, "c": 10.765, "beta": 99.85}, "sites": [["Ca", "2e", 0.0034, 0.25, 0.0211], ["Ca", "2e", 0.4167, 0.25, 0.6632], ["Ca", "2e", 0.9098, 0.25, 0.6482], ["Si", "2e", 0.3216, 0.25, 0.3151], ["Si", "2e", 0.8358, 0.25, 0.3166], ["Si", "4f", 0.4758, 0.5767, 0.9038], ["P", "2e", 0.113, 0.25, 0.4446], ["P", "2e", 0.6076, 0.25, 0.4366], ["P", "4f", 0.1891, 0.0028, 0.8118], ["P", "4f", 0.2824, 0.5028, 0.1869]], "relaxed_in": "r²SCAN", "starting_structure": "a guess, made by putting other elements into another crystal's structure, and relaxing or resizing it with learned potentials"}, "values": {"electron_mass_mₑ": 0.56, "electron_masses_by_direction_mₑ": {"at 4° from a": 0.33, "along b": 0.56, "at 4° from the normal to the ab plane": 1.7}, "electron_density_of_states_mass_mₑ": 0.68, "effective_density_of_conduction_states_at_300_K_per_cm3": 1.4e+19, "conduction_bottom_at": "Γ", "distance_to_the_next_conduction_band_eV": 0.38, "hole_mass_mₑ": 0.71, "hole_masses_by_direction_mₑ": {"along b": 0.39, "along [10−1]": 0.96, "at 22° from [101]": 1.5}, "hole_density_of_states_mass_mₑ": 1.2, "effective_density_of_valence_states_at_300_K_per_cm3": 3.5e+19, "valence_top_at": "near k = (0.27, 0, −0.08)", "distance_to_the_next_valence_band_eV": 0.15}, "ground_state": {"method": "r²SCAN", "program": "dft", "energy_above_hull_meV_per_atom": 59, "magnetic_order": "none"}, "notes_on_the_results": {"notes": ["The remaining notes are on the crystal's structure and ground state.", "At its size, the gap in r²SCAN is typically 20 to 40% too narrow, by our tests, and can be under half the real one."]}, "run_times": {"this_property": ["r²SCAN single point with band energies, 6 runs (26 atoms, 48 k-points): from 13 s (bands at 33 k-points) to 48 s (bands at 262 k-points) on 16 vCPUs (AMD EPYC), summing to 3.8 min.", "BoltzTraP2, band interpolation and Boltzmann transport (26 atoms, 4 bands, 694 irreducible k-points): 18 s on 4 vCPUs (AMD EPYC).", "Together these used 61 vCPU-minutes."]}}